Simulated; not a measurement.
{"what": "One Kr atom of 25 eV hits Mo(110), with half a layer of O in threefold hollows (2×1), along the normal, as an ion from a plasma would", "aimed_at": "point 1 of an evenly scattered sequence", "series": "Other records change one of the energy, the projectile, the angle, the aim and the surface.", "method": "Born–Oppenheimer dynamics on r²SCAN forces from plane-wave PAW DFT in VASP, at a cutoff of 400 eV, with the PAW files Mo_sv_GW, O_GW_new and Kr_GW, the Γ point, Gaussian smearing of 0.2 eV and no dipole correction. Our script moved the atoms by velocity Verlet, with a varying time step. The slab was relaxed in r²SCAN, to forces of 0.03 eV/Å, and starts at rest, with no thermal or zero-point motion. The Kr arrives as a neutral atom with 25 eV far from the surface, and stands for an ion that has been neutralised on its way in. The atoms at the slab's back are on weak springs, with friction and a mass of at least 16 daltons, so that they take up the shock as a deep solid would. Atoms over 5.4 Å to the side of the first contact have a weaker friction, which takes up what would have spread sideways, unless the projectile has touched them or they're off their sites. Spin-polarised states are tried as atoms come loose, but only for H and for those with two or more unpaired electrons when free, and not always for fast ones, which can be taken out from 1 Å beyond a bond's length. If a trial's state is lower, and the atom or group that gains the moment is loose, that gets the difference back as motion, having been pulled back by too high a state. Otherwise the difference is lost. Whatever comes clear of the slab is taken out of the cell, and its energy is corrected for the rest of its way by calculating it and the slab apart. The run ends 60 fs after the last atom had 1 eV or was on its way out, or at a limit of time or steps. It goes on for up to 510 fs after the hardest collision while a halogen, or a projectile heavier than He, is driven in and most of the energy is potential, since it may then rebound. If a bond has changed, an atom other than H is over 2 Å from its place, or the slab has gained or lost an atom, it's then relaxed with its back held, which is a sudden quench.", "surface": "The slab was cut from the bulk crystal, with 4 atomic layers. The lowest 2 are held at the bulk's places. The pattern of O is borrowed from W(110). For this impact it was repeated sideways, to 1.62 times the area and thickened by 2.2 Å of its crystal. The cell is Mo₁₃₀O₁₃, over 182 Å², and 10.0 Å thick. Here only 26 atoms count as its back, and the rest are free.", "known_errors": "This is one trajectory, and no yield or mean. The first collision changes smoothly with the aim and the energy, but what leaves and what damage stays can change wholly with a shift of a few tenths of an Å, as a real surface's vibrations would bring. The surface is undamaged, where one under a plasma is soon disordered. The electrons stay in their ground state, so an ion's neutralisation energy and any heating of the electrons are left out. Along the part of its path that lies no more than 1 Å outside the slab, Lindhard and Scharff's formula puts the projectile's loss to them at 1.3 eV (5% of its energy), which is only a rough guide for so slow an atom. The usual cells' sizes and frictions were tested with the learned potential NEP89 and a ZBL repulsion, on 780 impacts of Ar at 25 to 75 eV on 13 surfaces, against cells of about 800 to 1,500 atoms, which for the amorphous ones were wider but no deeper. The projectile's fate was the same in 97%, and the energy that it kept differed by a mean 0.4% of the impact's. Where either cell lost an atom off its top, both lost as many in about 70%. The counts of broken bonds differed by 28% of their mean. This sort of impact hasn't been checked against measurements.", "depths": "Depths count down from the host's top, which is the highest atom of its own elements in the slab at rest, outside any loose molecule, and are negative above that. Bonds are judged by distance.", "first_atoms_near_the_line_of_flight_in_r²SCAN": [{"atom": "Mo", "depth_Å": 0.08, "off_the_line_by_Å": 0.97, "bonded_to": "10 Mo and 1 O", "its_shortest_bond_Å": 2.03, "Bader_charge_e": 0.36}, {"atom": "Mo", "depth_Å": 0.0, "off_the_line_by_Å": 1.7, "bonded_to": "10 Mo and 2 O", "its_shortest_bond_Å": 2.04, "Bader_charge_e": 0.61}, {"atom": "Mo", "depth_Å": 2.27, "off_the_line_by_Å": 1.25, "bonded_to": "14 Mo", "its_shortest_bond_Å": 2.7, "Bader_charge_e": 0.04}, {"atom": "Mo", "depth_Å": 2.27, "off_the_line_by_Å": 1.61, "bonded_to": "14 Mo", "its_shortest_bond_Å": 2.7, "Bader_charge_e": 0.04}], "outcome_in_r²SCAN": "The Kr is reflected, and keeps 2.67 eV (10.7% of its energy). Nothing else leaves within 376 fs. No bond is left broken or new.", "the_trajectory_in_r²SCAN": {"fs": 376, "steps": 135, "the_projectile's_greatest_depth_Å": -0.95, "its_closest_approaches_Å": {"Mo": 1.8, "O": 2.57}, "what_came_clear": [{"what": "Kr", "through": "the top", "clear_after_fs": 220, "kinetic_energy_far_away_eV": 2.67, "degrees_from_the_normal": 16, "turned_by_degrees": 164, "cost_of_the_rest_of_its_way_when_taken_out_eV": 0.03}], "greatest_kinetic_energy_of_one_of_the_slab's_atoms_eV": {"Mo": {"in_the_trajectory": 9.65, "from_a_head-on_collision_of_two_free_atoms": 24.89}, "O": {"in_the_trajectory": 0.62, "from_a_head-on_collision_of_two_free_atoms": 13.46}}, "where_the_energy_is_at_the_end_eV": {"the_motion_of_all_that_left": 2.67, "the_motion_of_all_that_stayed": 5.94, "potential_energy": 8.66, "taken_up_by_friction": 7.76, "lost_by_the_total's_error": -0.03}, "some_steps": {"columns": ["fs", "the projectile's depth, Å", "its kinetic energy, eV", "its nearest atom, Å", "the slab's kinetic energy, eV", "the potential energy, eV"], "rows": [[1.3, -4.12, 25.05, "O 3.85", 0.0, -0.05], [9.8, -3.47, 25.03, "O 3.37", 0.0, -0.05], [18.4, -2.82, 24.79, "O 2.96", 0.0, 0.2], [27.1, -2.17, 23.54, "Mo 2.45", 0.03, 1.42], [36.3, -1.53, 16.57, "Mo 1.92", 0.55, 7.85], [40.7, -1.29, 10.11, "Mo 1.80", 2.51, 12.43], [54.9, -0.96, 1.76, "Mo 2.01", 13.02, 10.19], [87.9, -1.27, 1.76, "Mo 2.50", 9.56, 13.64], [114.9, -1.83, 2.42, "Mo 2.91", 6.2, 16.12], [141.9, -2.45, 2.68, "O 3.23", 4.76, 16.62], [189.9, -3.61, 2.73, "O 3.77", 9.78, 10.26], [213.9, -4.19, 2.71, "O 3.98", 11.91, 7.04], [255.9, null, null, null, 9.23, 8.18], [339.9, null, null, null, 5.96, 9.34]]}}, "the_hardest_collision": {"about": "The step with the greatest force on the projectile, before anything had left. Its potential energy counts from the slab at rest and the projectile far away, and is a single point in each method on r²SCAN's structures. ", "fs": 40.7, "depth_Å": -1.29, "nearest_atom": "Mo", "distance_Å": 1.8, "r²SCAN_force_eV_per_Å": 36.5, "the_projectile's_kinetic_energy_eV": 10.11, "potential_energy_eV": {"r²SCAN": 12.43, "r²SCAN+rVV10": 12.15, "PBEsol": 11.45, "RPBE": 13.11}, "the_methods'_spread": "1.66 eV, which is 7% of the impact's energy", "potential_energy_in_tests_eV": {"r²SCAN with more k-points": 12.68}}, "tests": [{"test": "The whole impact again in PBEsol, on the slab relaxed in that at the same lattice", "outcome": "The Kr is reflected, and keeps 2.34 eV (9.4% of its energy). Nothing else leaves within 372 fs. No bond is left broken or new.", "the_projectile's_greatest_depth_Å": -0.92, "the_fastest_recoil_eV": 9.85}, {"test": "The whole impact again in RPBE, on the slab relaxed in that at the same lattice", "outcome": "The Kr is reflected, and keeps 3.21 eV (12.8% of its energy). Nothing else leaves within 370 fs. Once relaxed, atoms of the slab that have moved by over 1 Å: 1 O (it began 1.2 Å above the host's top). The furthest move is 1.95 Å. Bonds between its remaining atoms that are broken: 1 Mo–O. New ones: 1 Mo–O (2.03 Å).", "the_projectile's_greatest_depth_Å": -0.95, "the_fastest_recoil_eV": 9.44}], "starting_structure": {"about": "36 atoms at and beneath the first contact, relaxed in r²SCAN. All places are in Cartesian Å, with x and y from the aim, and z from the host's top. The line of flight crosses x = y = 0 at z = 3.11.", "cell": [[-9.076, 10.268, 0.0], [-6.353, -12.835, 0.0], [0.0, 0.0, 24.0]], "atoms": ["O 2.35 0.57 1.12", "O -2.19 -2.00 1.12", "O -3.10 0.56 1.12", "O 1.44 3.13 1.12", "O 3.25 -2.00 1.12", "O -1.28 -4.57 1.12", "O -4.01 3.13 1.12", "Mo -1.66 -0.38 0.00", "Mo -0.75 -2.95 0.00", "Mo -2.56 2.19 0.00", "Mo 2.88 2.19 0.00", "Mo 3.79 -0.38 0.00", "Mo 1.97 4.75 0.00", "Mo 0.16 -5.51 0.00", "Mo 4.70 -2.95 0.00", "Mo 0.93 -0.27 -0.08", "Mo 0.03 2.29 -0.08", "Mo 1.84 -2.84 -0.08", "Mo -4.51 -0.27 -0.08", "Mo -3.60 -2.84 -0.08", "Mo -0.88 4.86 -0.08", "Mo 1.94 0.95 -2.22", "Mo -2.60 -1.62 -2.22", "Mo 2.85 -1.62 -2.22", "Mo -3.51 0.95 -2.22", "Mo 1.03 3.51 -2.22", "Mo -1.69 -4.19 -2.22", "Mo -0.80 0.96 -2.27", "Mo 0.11 -1.61 -2.27", "Mo -1.71 3.52 -2.27", "Mo 1.02 -4.18 -2.27", "Mo 4.65 0.96 -2.27", "Mo 1.04 -0.36 -4.49", "Mo 0.13 2.21 -4.49", "Mo -1.69 -0.34 -4.49", "Mo -0.78 -2.90 -4.49"]}, "run_times": ["r²SCAN relaxation in VASP (143 atoms): 10,318 s on 32 vCPUs (AMD EPYC).", "single points of a free atom or molecule in VASP, in several spin states (r²SCAN) (1 atoms): 33 s on 16 vCPUs (AMD EPYC).", "a leg of a r²SCAN trajectory in VASP, 3 runs (144 atoms): 9,986 to 12,296 s each on 32 vCPUs (AMD EPYC).", "single points in VASP (r²SCAN, r²SCAN+rVV10, PBEsol, RPBE), 2 runs (143 to 144 atoms): 1,731 to 2,077 s each on 32 vCPUs (AMD EPYC, Intel Xeon).", "single points of a free atom or molecule in VASP, in several spin states (r²SCAN, r²SCAN+rVV10, PBEsol, RPBE) (1 atoms): 46 s on 16 vCPUs (AMD EPYC).", "r²SCAN single point in VASP, with Bader's charges by critic2 (143 atoms): 1,373 s on 32 vCPUs (Intel Xeon).", "PBEsol relaxation in VASP (143 atoms): 3,819 s on 32 vCPUs (Intel Xeon).", "single points of a free atom or molecule in VASP, in several spin states (PBEsol) (1 atoms): 14 s on 16 vCPUs (AMD EPYC).", "a leg of a PBEsol trajectory in VASP, 3 runs (144 atoms): 2,849 to 12,268 s each on 32 vCPUs (AMD EPYC, Intel Xeon).", "RPBE relaxation in VASP (143 atoms): 4,405 s on 32 vCPUs (AMD EPYC).", "single points of a free atom or molecule in VASP, in several spin states (RPBE) (1 atoms): 16 s on 16 vCPUs (AMD EPYC).", "a leg of a RPBE trajectory in VASP, 3 runs (144 atoms): 8,624 to 12,119 s each on 32 vCPUs (AMD EPYC, Intel Xeon).", "RPBE relaxation in VASP, after an impact (143 atoms): 3,003 s on 32 vCPUs (AMD EPYC).", "single point in VASP (r²SCAN), 2 runs (143 to 144 atoms): 4,148 to 4,682 s each on 32 vCPUs (AMD EPYC)."]}